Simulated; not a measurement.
{"title": "Electromigration barriers: the Al vacancy in ZrAl", "crystal": {"formula": "ZrAl", "structure": "CrB type", "space group": "Cmcm (63)", "r²SCAN conventional cell's edges in Å, and its angles": [3.369, 10.904, 4.275, 90.0, 90.0, 90.0]}, "method": "Plane-wave PAW DFT in our DFT code, in a periodic cell of 96 sites, at the perfect crystal's lattice at 0 K, with no spin–orbit coupling or zero-point energy. The learned potential PET-MAD proposed the starting structures, and gives none of the values. Structures and vibrations are r²SCAN's, without spin, with 0.25 eV of Gaussian smearing and k-points about 0.24 Å⁻¹ apart. Energies are single points on an interpolated mesh that is three times as fine, extrapolated from 0.15 eV of smearing to none, each with a search for lower electronic and magnetic states at 0.37 Å⁻¹. PBEsol and RPBE take those structures, scaled to their own volumes of the crystal. The smooth cutoff's middle is 360 eV in r²SCAN and 360 eV in the others. Each energy is corrected to zero pressure, by r²SCAN's stress and bulk modulus.", "lab_check": "This method missed its lab check. The main method differed from the measured values of 12 energies of vacancies' formation and migration by 12% on average; 5 elements' activation energies of self-diffusion by 3% on average; 5 elements' diffusion coefficients at high temperatures by a factor of 6.9 on average (all too low); 7 tracers' activation energies in compounds by 27% on average (5 too high); and 4 tracers' diffusion coefficients in compounds by a factor of 110 on average (all too low). Those are in Al, Co, Cu, Mo, MoSi2, Ni2Si, Ni3Al, NiAl, TiAl and W, and we found no firm value for Ru, Rh or Ir. Only the compounds' tracers were outside our limits. Compounds were taken as exactly stoichiometric, though a slight excess of one element can move their energies by more than these misses.", "our_tests": "In r²SCAN, in five or six crystals of high symmetry, cells of over twice the size moved 24 single defects' formation energies by 2% on average (0.13 eV at most), and 10 vacancies' barriers by 2% (0.08 eV). One of those cells' 9 searches for an interstitial missed its lowest form, by 0.2 eV. Denser k-points moved such energies by under 1% on average, and prefactors by up to threefold. A second search, on another potential, repeated 20 of 20 defects' barriers, and VASP's single points differed on 13 by under 1% on average (0.04 eV at most). A search can still miss a lower form or route. ", "about": "As this defect travels it carries 1 Al atom the other way. A migration barrier is the highest saddle of the lowest route found on which the defect advances without end, over the lowest form that has the same atoms, which needn't lie on that route. How much it carries depends on its number too, so the activation energy adds its formation energy, with atoms taken from or given to the bulk. That is an effective energy at 300 °C, with the chemical potentials that the bulk's single defects set at the exact composition. Rates are from classical harmonic transition-state theory, with the forms in equilibrium with each other, and are poor for barriers under about 0.15 eV. All methods use r²SCAN's vibrations of all the free atoms, in which any mode under 1.0 THz counts as that, but for a saddle's unstable one. Diffusion is that of a walk on the listed hops. A hop with no prefactor of its own takes that of r²SCAN's limiting one, and a form with no vibrations of its own takes the entropy of r²SCAN's lowest. The walk's count of parallel paths can be threefold off. The temperatures stand for a working chip, an accelerated test and the hottest step in making its wiring, at zero pressure. The current's force isn't calculated here. Lengths are in Å, volumes in Å³, charges in e and moments in μB. Bader charges are rough, and are left out where the program found their basins unstable.", "search": {"about": "The potential tried hops of near atoms of either element into an empty site, and of two in a chain where one alone fell back. The defect had to stay within about 5 Å across, with at most three further misplaced atoms or empty sites. It sought no saddle over 7 eV. r²SCAN screened the likely hops by single points, and refined the lowest routes by climbing-image elastic bands.", "on the potential": {"forms": 26, "elastic bands": 88}, "in r²SCAN": {"single points": 12, "relaxations": 1, "elastic bands": 3}}, "effective formation energy of its lowest form, eV": {"r²SCAN": 2.17, "PBEsol": 2.18, "RPBE": 1.99, "spread": "0.19 eV, or 9% of their mean size"}, "supercell": [[-10.1082, 0.0, 8.5506], [-10.1082, 0.0, -8.5506], [0.0, -10.9038, 8.5506]], "perfect crystal, in r²SCAN": {"Al": {}, "Zr": {}}, "forms, with energies over each method's lowest": [{"form": 1, "energy, eV": {"r²SCAN": 0.0, "PBEsol": 0.0, "RPBE": 0.0}, "in r²SCAN": {"parts": [{"part": "Al vacancy", "neighbours": {"Al": "2 at 2.61, 2 at 3.48", "Zr": "4 at 2.80, 2 at 2.99, 1 at 3.01"}, "neighbours in the perfect cell": {"Al": "2 at 2.64, 2 at 3.37", "Zr": "4 at 2.89, 1 at 2.94, 2 at 3.02"}}], "structure": {"elements, in order": "Al47Zr48", "positions": [[-16.847, -6.2029, 5.3633], [-15.1642, -10.1344, 11.755], [-15.182, -0.771, 1.0731], [-13.3667, -4.6847, 7.4818], [-13.4766, -6.2319, 5.3525], [-11.7734, -10.1423, 7.4818], [-11.7855, -0.7787, -3.2031], [-11.7928, -10.1241, 11.7571], [-11.7855, -0.7787, 1.0654], [-1.704, -10.1424, 7.4818], [-11.8, -0.7787, 5.3476], [-10.0414, -4.6742, 3.1816], [-10.1092, -6.232, 1.0605], [-10.1224, -4.6663, 7.4818], [-10.0949, -6.2191, 5.3357], [-10.0414, -4.6742, 11.782], [-10.095, -6.2191, 9.6279], [-8.4386, -10.1228, 7.4818], [-8.4324, -0.7811, -3.2093], [-8.4214, -10.1345, 11.7591], [-8.4324, -0.7812, 1.0716], [-18.5153, -10.1137, 7.4818], [-8.4036, -0.7709, 5.3398], [-6.7389, -4.6755, 3.1821], [-6.7386, -6.2029, 1.0497], [-6.7388, -4.6895, 7.4818], [-6.7389, -6.2321, 5.3409], [-16.847, -4.6755, 3.2309], [-6.7388, -6.2321, 9.6227], [-5.0388, -10.1227, 7.4818], [-5.045, -0.7811, -3.2094], [-5.056, -10.1344, 11.7592], [-5.045, -0.7811, 1.0717], [-15.1786, -10.1138, 7.4818], [-15.182, -0.771, -3.2108], [-3.4361, -4.6742, 3.1816], [-13.4766, -6.2319, 9.6111], [-13.4634, -4.6662, -1.0688], [-3.3825, -6.2191, 5.3357], [-13.5443, -4.6742, 3.2313], [-13.4907, -6.2191, 1.0772], [-11.7928, -10.1241, 3.2065], [-1.6919, -0.7787, 1.0654], [-10.2188, -4.6848, -1.0688], [-10.1092, -6.2319, -3.1981], [-8.4214, -10.1345, 3.2045], [-18.5117, -0.7709, 1.0732], [-6.7386, -1.6707, -1.0688], [-16.8469, -9.1364, 5.3437], [-5.0629, -7.2019, 3.2035], [-15.1772, -3.71, 1.0606], [-3.3984, -1.7704, -1.0688], [-13.4744, -9.1709, 5.3544], [-11.7655, -7.2104, 7.4818], [-11.8126, -3.7102, -3.2594], [-11.7929, -7.1753, 11.7571], [-11.8125, -3.7102, 1.1218], [-11.8204, -7.2104, -1.0688], [-11.7731, -3.7101, 5.2911], [-10.1077, -1.742, 3.2121], [-10.1111, -9.171, 1.0587], [-10.0858, -1.7283, 7.4818], [-10.1085, -9.1565, 5.3365], [-10.1077, -1.742, -5.3498], [-10.1085, -9.1565, 9.6271], [-8.4294, -7.1903, 7.4819], [-8.3951, -3.7386, -3.1183], [-8.4147, -7.202, 11.7601], [-8.395, -3.7387, 0.9806], [-8.4189, -7.1494, -1.0688], [-8.4087, -3.71, 5.3525], [-6.7387, -1.7563, 3.1856], [-16.8469, -9.1364, 9.6199], [-16.8469, -1.7512, -1.0688], [-6.7386, -9.1795, 5.3495], [-16.8469, -1.7563, 3.2274], [-6.7387, -9.1795, 9.6141], [-5.0482, -7.1903, 7.4817], [-15.1908, -3.7386, 5.4323], [-15.1711, -7.2019, 3.2096], [-5.0826, -3.7386, 0.9807], [-15.1668, -7.1496, 7.4817], [-5.069, -3.7101, 5.3524], [-3.3698, -1.742, 3.2121], [-13.4744, -9.171, 9.6092], [-13.4997, -1.7283, -1.0688], [-3.3689, -9.1565, 5.3364], [-13.4779, -1.742, 3.2008], [-3.3689, -9.1565, 9.6271], [-11.7929, -7.1753, 3.2066], [-11.7731, -3.7101, 9.6725], [-10.079, -1.7705, -1.0688], [-10.1111, -9.171, 13.9049], [-8.4146, -7.202, 3.2034], [-8.4087, -3.7101, 9.6111]]}}}], "hops, with energies likewise": [{"hop": 1, "from form": 1, "to form": 1, "moves": ["Al goes 2.58 Å, from Al's site to Al's site"], "saddle, eV": {"r²SCAN": 1.12, "PBEsol": 0.96, "RPBE": 0.95}, "r²SCAN Vineyard prefactor from form 1, THz": 11.0}, {"hop": 2, "from form": 1, "to form": 1, "moves": ["Al goes 3.59 Å along about ⟨100⟩, from Al's site to Al's site"], "saddle, eV": {"r²SCAN": 2.2, "PBEsol": 1.94, "RPBE": 1.92}, "r²SCAN Vineyard prefactor from form 1, THz": 45.0}, {"hop": 3, "from form": 1, "to form": 1, "moves": ["Al goes 4.76 Å, from Al's site to Al's site"], "saddle, eV": {"r²SCAN": 4.96, "PBEsol": 4.66, "RPBE": 4.49}, "r²SCAN Vineyard prefactor from form 1, THz": 60.0}], "directions": {"along a": {"the hops in one period of r²SCAN's route, each in some orientation and sense": [2], "limiting hop": {"r²SCAN": 2, "PBEsol": 2, "RPBE": 2}, "migration barrier, eV": {"r²SCAN": 2.2, "PBEsol": 1.94, "RPBE": 1.92, "spread": "0.27 eV, or 14% of their mean size"}, "activation energy, with its formation, eV": {"r²SCAN": 4.36, "PBEsol": 4.11, "RPBE": 3.92, "spread": "0.45 eV, or 11% of their mean size"}, "r²SCAN migration volume": 3.5, "rates": {"r²SCAN unstable mode, i THz": 4.8, "r²SCAN Vineyard prefactor from form 1, in the fixed cell, THz": 45.0, "prefactor with thermal expansion, as used, THz": 96.0, "log10 of the passages over one such saddle each way, per second, over the number of defects in the lowest form": {"100 °C": {"r²SCAN": -15.7, "PBEsol": -12.2, "RPBE": -12.0, "spread": 3.7}, "300 °C": {"r²SCAN": -5.3, "PBEsol": -3.0, "RPBE": -2.9, "spread": 2.4}, "400 °C": {"r²SCAN": -2.5, "PBEsol": -0.5, "RPBE": -0.4, "spread": 2.1}}}, "log10 of the defect's own diffusion coefficient at 300 °C, in cm²/s": {"r²SCAN": -20.3, "PBEsol": -18.0, "RPBE": -17.9}, "limiting saddle, in r²SCAN": {"moving atoms": [{"element": "Al", "off the straight line": 0.08, "neighbours": {"Zr": "2 at 2.70, 1 at 2.84, 2 at 3.23", "Al": "4 at 2.99"}}], "structure": {"elements, in order": "Al47Zr48", "positions": [[-16.7256, -6.1179, 5.4328], [-15.1622, -10.1054, 11.7277], [-15.1623, -0.7948, 1.0721], [-15.1623, -4.6012, 7.4818], [-13.5989, -6.1179, 5.4327], [-11.7709, -10.1192, 7.4818], [-11.7755, -0.7686, -3.1902], [-11.8002, -10.1297, 11.7472], [-11.7755, -0.7686, 1.0526], [-1.7285, -10.1553, 7.4818], [-11.8314, -0.796, 5.3443], [-10.1081, -4.6707, 3.2065], [-10.1253, -6.232, 1.0641], [-10.1113, -4.6961, 7.4818], [-10.091, -6.232, 5.3489], [-10.1082, -4.6707, 11.7571], [-10.091, -6.232, 9.6146], [-8.3796, -10.1552, 7.4818], [-8.3849, -0.796, -3.2063], [-8.416, -10.1296, 11.767], [-8.3848, -0.796, 1.0686], [-18.5536, -10.1193, 7.4818], [-8.4408, -0.7686, 5.3604], [-6.8427, -4.7126, 3.2399], [-6.6174, -6.1179, 0.9802], [-6.7228, -4.682, 7.4818], [-6.7628, -6.2381, 5.3521], [-16.9507, -4.7126, 3.173], [-6.7627, -6.2381, 9.6115], [-5.054, -10.1433, 7.4818], [-5.0541, -0.7258, -3.2316], [-5.0541, -10.1054, 11.7865], [-5.0541, -0.7259, 1.0939], [-15.1622, -10.2201, 7.4818], [-15.1622, -0.7948, -3.2098], [-3.2654, -4.7126, 3.2399], [-13.5988, -6.118, 9.5309], [-13.4934, -4.682, -1.0688], [-3.3453, -6.2381, 5.3521], [-13.3737, -4.7126, 3.173], [-13.4535, -6.2381, 1.0609], [-11.8002, -10.1296, 3.2164], [-1.7233, -0.796, 1.0686], [-10.105, -4.6961, -1.0688], [-10.1253, -6.232, -3.2017], [-8.4161, -10.1296, 3.1966], [-18.5489, -0.7686, 1.0526], [-6.6726, -1.8102, -1.0689], [-16.8516, -9.1377, 5.3678], [-5.0541, -7.1635, 3.222], [-15.1622, -3.7433, 1.1027], [-3.4356, -1.8103, -1.0688], [-13.4728, -9.1377, 5.3678], [-11.8016, -7.1802, 7.4818], [-11.7722, -3.699, -3.1719], [-11.7984, -7.1974, 11.7203], [-11.7722, -3.6991, 1.0342], [-11.801, -7.2149, -1.0688], [-11.8211, -3.728, 5.3737], [-10.1081, -1.7367, 3.2065], [-10.127, -9.1672, 1.0657], [-10.1514, -1.7666, 7.4818], [-10.0893, -9.1672, 5.3473], [-10.1081, -1.7367, -5.3441], [-10.0893, -9.1672, 9.6163], [-8.4153, -7.2149, 7.4818], [-8.3953, -3.728, -3.177], [-8.4178, -7.1973, 11.7939], [-8.3952, -3.728, 1.0393], [-8.4147, -7.1803, -1.0688], [-8.4441, -3.6991, 5.3788], [-6.7575, -1.7498, 3.2381], [-16.8517, -9.1377, 9.5958], [-16.8457, -1.7542, -1.0689], [-6.7283, -9.1602, 5.3323], [-16.8657, -1.7499, 3.1749], [-6.7283, -9.1602, 9.6313], [-5.054, -7.1935, 7.4818], [-15.1622, -3.5727, 4.9809], [-15.1622, -7.1636, 3.191], [-5.054, -3.5728, 1.4322], [-15.1622, -7.4372, 7.4818], [-5.054, -3.7433, 5.3102], [-3.3506, -1.7498, 3.2381], [-13.4728, -9.1377, 9.5958], [-13.4787, -1.7542, -1.0688], [-3.3798, -9.1602, 5.3323], [-13.4588, -1.7498, 3.1748], [-3.3798, -9.1602, 9.6313], [-11.7985, -7.1973, 3.2434], [-11.8211, -3.728, 9.5898], [-10.0648, -1.7666, -1.0688], [-10.127, -9.1672, 13.8979], [-8.4178, -7.1974, 3.1696], [-8.4441, -3.6991, 9.5849]]}}}, "along b": {"the hops in one period of r²SCAN's route, each in some orientation and sense": [3, 1], "limiting hop": {"r²SCAN": 3, "PBEsol": 3, "RPBE": 3}, "migration barrier, eV": {"r²SCAN": 4.96, "PBEsol": 4.66, "RPBE": 4.49, "spread": "0.48 eV, or 10% of their mean size"}, "activation energy, with its formation, eV": {"r²SCAN": 7.13, "PBEsol": 6.84, "RPBE": 6.48, "spread": "0.65 eV, or 10% of their mean size"}, "r²SCAN migration volume": 14.2, "rates": {"r²SCAN unstable mode, i THz": 4.7, "r²SCAN Vineyard prefactor from form 1, in the fixed cell, THz": 60.0, "prefactor with thermal expansion, as used, THz": 1300.0, "log10 of the passages over one such saddle each way, per second, over the number of defects in the lowest form": {"100 °C": {"r²SCAN": -51.9, "PBEsol": -47.9, "RPBE": -45.5, "spread": 6.4}, "300 °C": {"r²SCAN": -28.5, "PBEsol": -25.9, "RPBE": -24.3, "spread": 4.2}, "400 °C": {"r²SCAN": -22.1, "PBEsol": -19.8, "RPBE": -18.5, "spread": 3.6}}}, "log10 of the defect's own diffusion coefficient at 300 °C, in cm²/s": {"r²SCAN": -42.8, "PBEsol": -40.1, "RPBE": -38.6}, "limiting saddle, in r²SCAN": {"moving atoms": [{"element": "Al", "off the straight line": 0.45, "neighbours": {"Zr": "1 at 2.49, 1 at 2.53, 1 at 2.67, 1 at 3.02, 1 at 3.09", "Al": "1 at 2.93"}}], "structure": {"elements, in order": "Al47Zr48", "positions": [[-16.7657, -6.1842, 5.3417], [-15.2502, -10.153, 11.8137], [-15.2894, -0.7888, 1.136], [-13.3934, -4.7407, 7.4407], [-13.4085, -6.2666, 5.3191], [-11.7224, -10.155, 7.5022], [-11.8427, -0.7296, -3.1645], [-11.8082, -10.1882, 11.7654], [-11.6827, -0.8291, 1.0338], [-1.722, -10.1491, 7.5082], [-11.845, -0.7725, 5.378], [-9.9716, -4.6598, 3.129], [-10.0107, -6.2053, 1.0132], [-10.0938, -4.6447, 7.4834], [-10.0861, -6.2056, 5.329], [-10.4702, -4.7479, 11.6504], [-10.1453, -6.2094, 9.5913], [-8.629, -10.0508, 7.5399], [-7.1272, -2.7078, -2.2368], [-8.4758, -10.095, 11.7831], [-8.8206, -0.7549, 1.1331], [-18.4971, -10.1265, 7.4857], [-8.346, -0.7702, 5.333], [-6.78, -4.6431, 3.1317], [-6.7642, -6.1859, 0.99], [-6.7831, -4.6853, 7.5098], [-6.7727, -6.235, 5.3401], [-16.6999, -4.7092, 3.1708], [-6.7125, -6.2737, 9.6228], [-4.7662, -10.0182, 7.5165], [-5.057, -0.8154, -3.0922], [-4.9926, -10.1154, 11.8138], [-4.6147, -0.7137, 1.2096], [-15.2305, -10.1467, 7.4983], [-15.2307, -0.8051, -3.2021], [-3.4605, -4.6878, 3.1456], [-13.5733, -6.2456, 9.5723], [-13.469, -4.6666, -1.0796], [-3.3673, -6.2116, 5.322], [-13.4259, -4.6824, 3.1729], [-13.4992, -6.1912, 1.062], [-11.7363, -10.1276, 3.248], [-1.6281, -0.7757, 1.1198], [-10.2066, -4.6964, -1.1633], [-10.381, -6.3561, -3.2473], [-8.4193, -10.1609, 3.2668], [-18.5307, -0.7932, 1.127], [-6.6286, -1.0729, -0.4282], [-16.8432, -9.1329, 5.322], [-5.099, -7.2022, 3.2154], [-15.1436, -3.7059, 1.0425], [-3.3248, -1.8266, -1.0443], [-13.4711, -9.1776, 5.4001], [-11.7751, -7.2209, 7.4872], [-11.8708, -3.6594, -3.2341], [-11.922, -7.2826, 11.6646], [-11.7545, -3.7219, 1.0509], [-11.8366, -7.2224, -1.0047], [-11.7441, -3.7209, 5.2879], [-10.1559, -1.759, 3.3417], [-10.0921, -9.1627, 1.0533], [-10.0799, -1.702, 7.4657], [-10.1072, -9.1415, 5.3434], [-10.0844, -1.7648, -5.2172], [-10.1892, -9.0684, 9.6987], [-8.4402, -7.1729, 7.4997], [-8.6994, -4.1581, -3.5829], [-8.4562, -7.1193, 11.782], [-8.3362, -3.6602, 0.7994], [-8.4435, -7.1503, -1.1885], [-8.4051, -3.6929, 5.3469], [-6.7517, -1.6584, 3.0396], [-16.8759, -9.1235, 9.6183], [-16.8768, -1.7745, -1.0352], [-6.7703, -9.248, 5.4868], [-16.9587, -1.7629, 3.3894], [-6.7165, -9.2442, 9.6438], [-5.0517, -7.1532, 7.4594], [-15.0047, -3.7911, 5.3128], [-15.1189, -7.213, 3.2153], [-5.1083, -3.6798, 0.9175], [-15.1653, -7.2037, 7.436], [-5.0995, -3.7373, 5.3494], [-3.3082, -1.7789, 3.3141], [-13.4944, -9.2368, 9.6213], [-13.5266, -1.7139, -1.0249], [-3.3555, -9.1309, 5.2885], [-13.4799, -1.7393, 3.1893], [-3.2629, -9.0705, 9.7042], [-11.7349, -7.163, 3.1567], [-11.8655, -3.6745, 9.5578], [-9.8772, -1.7727, -1.4137], [-10.1362, -9.2185, 13.9237], [-8.4077, -7.2361, 3.2178], [-8.4468, -3.7569, 9.7337]]}}}, "along c": {"the hops in one period of r²SCAN's route, each in some orientation and sense": [1, 1], "limiting hop": {"r²SCAN": 1, "PBEsol": 1, "RPBE": 1}, "migration barrier, eV": {"r²SCAN": 1.12, "PBEsol": 0.96, "RPBE": 0.95, "spread": "0.17 eV, or 17% of their mean size"}, "activation energy, with its formation, eV": {"r²SCAN": 3.29, "PBEsol": 3.13, "RPBE": 2.94, "spread": "0.34 eV, or 11% of their mean size"}, "r²SCAN migration volume": 1.3, "rates": {"r²SCAN unstable mode, i THz": 4.8, "r²SCAN Vineyard prefactor from form 1, in the fixed cell, THz": 11.0, "prefactor with thermal expansion, as used, THz": 15.0, "log10 of the passages over one such saddle each way, per second, over the number of defects in the lowest form": {"100 °C": {"r²SCAN": -2.0, "PBEsol": 0.3, "RPBE": 0.3, "spread": 2.3}, "300 °C": {"r²SCAN": 3.3, "PBEsol": 4.8, "RPBE": 4.8, "spread": 1.5}, "400 °C": {"r²SCAN": 4.8, "PBEsol": 6.0, "RPBE": 6.0, "spread": 1.2}}}, "log10 of the defect's own diffusion coefficient at 300 °C, in cm²/s": {"r²SCAN": -12.0, "PBEsol": -10.6, "RPBE": -10.6}, "limiting saddle, in r²SCAN": {"moving atoms": [{"element": "Al", "off the straight line": 0.0, "neighbours": {"Zr": "4 at 2.79", "Al": "2 at 3.17"}}], "structure": {"elements, in order": "Al47Zr48", "positions": [[-16.8467, -5.4518, 6.413], [-15.1546, -10.1177, 11.745], [-15.1546, -0.7862, 1.0809], [-13.406, -4.6781, 7.4631], [-13.406, -6.2257, 5.3628], [-11.7732, -10.1282, 7.4789], [-11.8124, -0.7756, -3.2037], [-11.789, -10.1255, 11.764], [-11.789, -0.7783, 1.0619], [-1.7042, -10.1283, 7.4789], [-11.7733, -0.7755, 5.347], [-10.0406, -4.6655, 3.1699], [-10.1158, -6.2166, 1.0543], [-10.0761, -4.6797, 7.4956], [-10.0761, -6.2241, 5.3304], [-10.1157, -4.6873, 11.7716], [-10.0405, -6.2383, 9.656], [-8.4058, -10.1191, 7.4851], [-8.4267, -0.7362, -3.2181], [-8.3803, -10.1237, 11.7693], [-8.3804, -0.7801, 1.0566], [-18.535, -10.1676, 7.4934], [-8.4058, -0.7847, 5.3409], [-6.7387, -4.6932, 3.1454], [-6.7387, -6.2144, 0.9359], [-6.7388, -4.6801, 7.4999], [-6.7388, -6.2237, 5.326], [-16.847, -4.6894, 3.3394], [-6.7388, -6.2105, 9.6805], [-5.0717, -10.1191, 7.4851], [-5.0508, -0.7362, -3.2181], [-5.0972, -10.1237, 11.7693], [-5.0972, -0.7801, 1.0566], [-15.1589, -10.1677, 7.4934], [-15.1799, -0.7847, -3.2098], [-3.437, -4.6655, 3.1698], [-13.4699, -6.2165, 9.605], [-13.5096, -4.6797, -1.0551], [-3.4015, -6.2241, 5.3303], [-13.4698, -4.6873, 3.2209], [-13.5452, -6.2383, 1.1054], [-11.7968, -10.1255, 3.2134], [-1.6886, -0.7784, 1.0619], [-10.1797, -4.6781, -1.0875], [-10.1797, -6.2257, -3.1878], [-8.431, -10.1176, 3.1943], [-18.5392, -0.7861, 1.081], [-6.7388, -1.7615, -1.128], [-16.8469, -9.1422, 5.4034], [-5.0778, -7.1917, 3.1634], [-15.186, -3.7122, 1.1119], [-3.3871, -1.741, -1.0737], [-13.4953, -9.1628, 5.349], [-11.7408, -7.1932, 7.5105], [-11.8449, -3.7106, -3.2352], [-11.805, -7.1894, 11.7399], [-11.805, -3.7143, 1.086], [-11.8449, -7.1932, -1.0401], [-11.7408, -3.7106, 5.3155], [-10.091, -1.7266, 3.1893], [-10.1285, -9.1691, 1.0648], [-10.0961, -1.7481, 7.4839], [-10.0961, -9.1557, 5.342], [-10.1284, -1.7347, -5.3401], [-10.091, -9.1772, 9.6367], [-8.3996, -7.1878, 7.4875], [-8.5366, -3.6159, -3.2285], [-8.382, -7.1622, 11.8675], [-8.3821, -3.7416, 0.9584], [-8.5365, -7.2879, -1.0468], [-8.3997, -3.716, 5.3384], [-6.7388, -1.7742, 3.1974], [-16.8469, -9.1764, 9.6141], [-16.847, -1.7463, -1.0539], [-6.7388, -9.1575, 5.3292], [-16.8469, -1.7274, 3.2117], [-6.7388, -9.1296, 9.6285], [-5.0779, -7.1878, 7.4875], [-15.0491, -3.6158, 5.322], [-15.2037, -7.1621, 3.3169], [-5.0955, -3.7416, 0.9584], [-15.0491, -7.288, 7.5038], [-5.0778, -3.716, 5.3384], [-3.3866, -1.7266, 3.1893], [-13.4573, -9.1691, 9.6153], [-13.4895, -1.7481, -1.0668], [-3.3814, -9.1557, 5.342], [-13.4573, -1.7347, 3.2105], [-3.3865, -9.1772, 9.6366], [-11.7807, -7.1895, 3.1893], [-11.7807, -3.7144, 9.6366], [-10.0904, -1.741, -1.0737], [-10.0904, -9.1628, 13.8996], [-8.3997, -7.1916, 3.1634], [-8.3997, -3.7121, 9.6625]]}}}}, "for reference, copper's vacancy, calculated alike": {"migration barrier, eV": {"r²SCAN": 0.81, "PBEsol": 0.82, "RPBE": 0.69}, "activation energy, with its formation, eV": {"r²SCAN": 1.96, "PBEsol": 2.07, "RPBE": 1.68}}, "doubts": ["Some of these results are doubtful; see the notes after them."], "notes_on_the_results": {"doubts": ["The potential's search left paths untried or unsettled that might be lower along b.", "The search found other magnetic states, lower by up to 0.06 eV in r²SCAN. Their energies are used, but their structures weren't relaxed again. r²SCAN tends to overstate metals' magnetism."]}, "run_times": ["r²SCAN relaxation of the crystal, and its stresses in each functional, in our DFT code (4 atoms): 116 s on 16 vCPUs (AMD EPYC).", "r²SCAN relaxation in our DFT code, 2 runs (95 to 96 atoms): 16 to 62 s each on 16 vCPUs (AMD EPYC).", "r²SCAN single point, with a search for lower electronic states, in our DFT code (96 atoms): 245 s on 16 vCPUs (AMD EPYC).", "PBEsol single point, with a search for lower electronic states, in our DFT code (96 atoms): 162 s on 16 vCPUs (AMD EPYC).", "RPBE single point, with a search for lower electronic states, in our DFT code (96 atoms): 131 s on 16 vCPUs (AMD EPYC).", "r²SCAN vibrations in our DFT code, 6 runs (95 to 96 atoms): 10 to 383 s each on one H200.", "search for forms and paths on a learned potential (95 atoms): 557 s on 16 vCPUs (Intel Xeon).", "r²SCAN single points on proposed structures in our DFT code, 2 runs (95 atoms): 135 to 181 s each on 16 vCPUs (AMD EPYC).", "r²SCAN climbing-image elastic band in our DFT code, 3 runs (95 atoms): 17 to 24 s each on one H200.", "r²SCAN single point, with a search for lower electronic states, in our DFT code, 4 runs (95 atoms): 18 to 35 s each on one H200.", "PBEsol single point, with a search for lower electronic states, in our DFT code, 4 runs (95 atoms): 12 to 16 s each on one H200.", "RPBE single point, with a search for lower electronic states, in our DFT code, 4 runs (95 atoms): 12 to 14 s each on one H200."]}